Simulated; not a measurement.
{"subject": "a clean grain boundary", "material": "TaN (WC type)", "boundary": "(33-64) twin boundary", "method": "Plane-wave PAW DFT in our DFT code, at 0 K, without vibrations or spin–orbit coupling. The cell is a periodic bicrystal of 120 atoms, with two equivalent boundaries about 13 Å apart. r²SCAN relaxed its atoms (to 0.01 eV/Å, from a shaken start in place of the program's test for saddles) and its third vector, with the other two held at r²SCAN's bulk lattice. The boundary's energy is the bicrystal's excess over the perfect crystal, on the same k-points in the plane. The work of separation is the energy to part one boundary into two faces in the same repeat, so it has no plastic work and no larger reconstruction. The faces are as the cut leaves them, and may keep part of the boundary. r²SCAN relaxed the faces on a coarser mesh, and their energy is on the bicrystal's. The values in PBEsol and RPBE are single points on r²SCAN's structures, scaled evenly to each method's own bulk volume. The bicrystal's mesh has 72 k-points, a Gaussian smearing of 0.15 eV is extrapolated to none, and the smooth cutoff's middle is 510 eV in r²SCAN, 480 eV in PBEsol and 480 eV in RPBE. The search for lower electronic states was on for these energies.", "search": "Potentials only proposed the structures. 3,420 trials, many with annealing, varied the grains' slide and the boundary's number of atoms, in repeats of up to 2 coincidence cells, at the crystal's own composition. Most ran on the learned potential NEP89, and the learned potential PET-MAD ranked the best. The first two searches, which were independent, did not end on the same energy. r²SCAN relaxed 4 candidates, and this is the lowest that ended soundly, or the simplest within 0.003 J/m² plus 0.7% of it. The cut is the weakest that the potential found among 94 flat and wavy ones, with the two weakest compared in r²SCAN.", "lab_check": "Our energies of conducting compounds' boundaries have no lab check, as we found no usable measurement.", "our_tests": "These are of samples from all our crystals. Of 62 boundaries searched again, about three times as long and from other seeds, 4 fell by 3 to 5% in energy and no other by over 1%. In 30, grains 1.7 times as thick changed the energy by 1.3% on average (at most 6.5%), and the excess volume by 0.03 Å (10% of its mean). Relaxing 13 again, with no symmetry and the program's own tolerances and test for saddles, left 12 within 0.5%, while one grain of the other transformed. On six, VASP's r²SCAN was within 3% of our DFT code's in the work of separation, and in the energy within 4%, or 0.003 J/m² for a twin of 0.02.", "doubts": ["Its work of separation is an upper bound, as a larger repeat or a further search may find a weaker cut.", "Some of these results are doubtful; see the notes after them."], "geometry": {"relation": "The upper grain is the lower one turned by 180° about the boundary's normal.", "disorientation_deg": 88, "lower_grain's_directions": {"x": "[1-100]", "y": "[22-4-9]"}, "r²SCAN_lattice_constants_A": [2.937, 2.937, 2.885], "in_series": ["twins by 180° on planes through [1-100], at 112° (twice the plane's angle to (0001))", "twins by 180° about the boundary's normal"]}, "boundary_energy_J_m2": {"r²SCAN": 3.596, "PBEsol": 3.699, "RPBE": 2.975}, "r²SCAN_plain_faces": {"about": "r²SCAN relaxed the perfect crystal's slab, 14 Å thick or more and in its smallest repeat, at the flat cut on this plane that the potential found weakest. Where the grains' planes differ, it's the mean of their two slabs. The work to those faces is the work of that cleaving less the boundary's energy.", "work_of_cleaving_the_perfect_crystal_J_m2": 7.0, "work_of_separation_to_those_faces_J_m2": 3.4}, "r²SCAN_form": {"about": "A bond joins unlike atoms within 2.78 Å, so any between like atoms go uncounted. An atom is disturbed if its nearest shells, of twelve or more atoms, lie, as a root mean square, over a tenth of the shortest bond from their places in either grain. A hole's radius is the distance from its middle to the nearest nucleus. Counts are for one boundary.", "excess_volume_A3_per_A2": 1.04, "repeat_in_coincidence_cells": 1, "repeat's_area_A2": 53.2, "the_boundary's_plane_is": "no mirror or glide plane", "disturbed_atoms_per_nm2": 63.9, "net_bonds_missing_per_nm2": 33.8, "bonds_cut_in_separation_per_nm2": 16.9, "shortest_distances_A": {"bicrystal": {"N–N": 2.7, "N–Ta": 2.02, "Ta–Ta": 2.83}, "bulk": {"N–N": 2.88, "N–Ta": 2.23, "Ta–Ta": 2.88}}, "roomiest_hole's_radius_A": {"bicrystal": 2.2, "bulk": 1.84}}, "r²SCAN_sites": {"about": "The 12 most disturbed of the boundary's unlike sites, and then the bulk's.", "columns": ["element", "height_over_the_boundary_A", "in_each_repeat", "bonds", "shortest_bond_A", "mean_bond_A", "voronoi_volume_A3", "bader_charge_e"], "rows": [["Ta", 0.34, 2, 3, 2.02, 2.17, 16.5, 1.34], ["Ta", 1.08, 2, 4, 2.06, 2.13, 14.6, 1.69], ["N", 1.59, 2, 4, 2.05, 2.08, 13.4, -1.65], ["N", 0.79, 2, 5, 2.06, 2.18, 12.2, -1.7], ["Ta", 0.34, 2, 4, 2.08, 2.18, 14.0, 1.21], ["N", 1.18, 2, 5, 2.05, 2.17, 11.8, -1.78], ["Ta", 2.35, 2, 5, 2.05, 2.19, 12.8, 1.57], ["N", 2.08, 2, 5, 2.02, 2.15, 11.4, -1.68], ["N", 2.77, 2, 5, 2.15, 2.19, 12.1, -1.71], ["Ta", 1.52, 2, 5, 2.13, 2.2, 12.8, 1.51], ["Ta", 3.1, 2, 6, 2.12, 2.22, 11.4, 1.95], ["N", 2.4, 2, 5, 2.13, 2.2, 12.1, -1.62], ["Ta", "bulk", null, 6, 2.23, 2.23, 10.8, 1.66], ["N", "bulk", null, 6, 2.23, 2.23, 10.8, -1.66]]}, "r²SCAN_other_forms": [{"repeat_in_coincidence_cells": 1, "boundary_energy_J_m2": 3.576, "excess_volume_A3_per_A2": 0.91}, {"repeat_in_coincidence_cells": 1, "boundary_energy_J_m2": 3.693, "excess_volume_A3_per_A2": 1.06}], "r²SCAN_structure": {"about": "The relaxed bicrystal, in Cartesian Å. One boundary lies at z = 13.19, and the other at about 0.", "cell": [[5.086, 0.0, 0.0], [0.0, 10.459, 0.0], [0.0, 0.0, 26.376]], "atoms": ["Ta 2.26 8.83 0.34", "Ta 3.17 5.32 0.34", "N 4.03 7.23 0.79", "Ta 2.79 2.25 1.08", "N 1.57 4.10 1.18", "Ta 0.70 6.16 1.52", "N 4.18 0.80 1.59", "N 1.55 8.09 2.08", "Ta 0.68 10.19 2.35", "N 4.20 5.06 2.40", "Ta 3.31 7.02 2.76", "N 1.61 1.62 2.77", "Ta 0.73 3.71 3.10", "N 4.20 8.98 3.27", "Ta 3.34 0.56 3.53", "N 1.62 5.73 3.55", "Ta 0.77 7.81 4.00", "N 4.21 2.54 4.03", "Ta 3.33 4.56 4.31", "N 1.65 9.82 4.38", "N 4.16 6.60 4.77", "Ta 0.79 1.37 4.78", "N 1.64 3.39 5.13", "Ta 3.33 8.64 5.20", "Ta 0.78 5.39 5.55", "N 4.18 0.20 5.60", "Ta 3.34 2.20 5.98", "N 1.63 7.42 5.99", "N 4.17 4.22 6.37", "Ta 0.79 9.46 6.41", "Ta 3.33 6.22 6.78", "N 1.63 1.01 6.82", "N 4.18 8.27 7.20", "Ta 0.80 3.03 7.21", "N 1.63 5.03 7.59", "Ta 3.33 10.30 7.64", "Ta 0.79 7.05 7.99", "N 4.18 1.84 8.06", "Ta 3.33 3.86 8.41", "N 1.62 9.09 8.42", "N 4.19 5.87 8.81", "Ta 0.79 0.67 8.88", "N 1.67 2.69 9.15", "Ta 3.32 7.88 9.19", "N 4.16 9.96 9.64", "Ta 0.79 4.67 9.65", "N 1.66 6.71 9.92", "Ta 3.27 1.52 10.09", "N 4.15 3.61 10.42", "Ta 0.77 8.67 10.43", "N 1.66 0.17 10.79", "Ta 3.22 5.50 10.84", "N 4.09 7.59 11.10", "N 1.64 4.43 11.60", "Ta 3.25 9.53 11.67", "N 4.11 1.13 12.00", "Ta 0.25 2.98 12.11", "N 1.49 8.46 12.39", "Ta 0.62 10.37 12.85", "Ta 4.80 6.86 12.85", "Ta 2.83 1.63 13.52", "Ta 1.92 5.14 13.53", "N 1.06 3.23 13.98", "Ta 2.30 8.21 14.27", "N 3.52 6.36 14.37", "Ta 4.38 4.30 14.71", "N 0.90 9.66 14.78", "N 3.54 2.36 15.27", "Ta 4.41 0.27 15.54", "N 0.89 5.40 15.59", "Ta 1.78 3.44 15.95", "N 3.48 8.84 15.95", "Ta 4.36 6.75 16.28", "N 0.89 1.48 16.46", "Ta 1.75 9.90 16.72", "N 3.47 4.73 16.74", "Ta 4.31 2.65 17.19", "N 0.88 7.92 17.22", "Ta 1.75 5.90 17.50", "N 3.44 0.64 17.57", "N 0.92 3.86 17.96", "Ta 4.30 9.09 17.96", "N 3.45 7.07 18.31", "Ta 1.75 1.82 18.39", "Ta 4.30 5.07 18.74", "N 0.91 10.26 18.79", "Ta 1.75 8.26 19.17", "N 3.45 3.04 19.18", "N 0.92 6.24 19.56", "Ta 4.30 1.00 19.60", "Ta 1.76 4.23 19.96", "N 3.46 9.45 20.00", "N 0.91 2.19 20.39", "Ta 4.29 7.43 20.40", "N 3.45 5.43 20.78", "Ta 1.76 0.16 20.83", "Ta 4.29 3.41 21.18", "N 0.91 8.62 21.25", "Ta 1.76 6.60 21.60", "N 3.47 1.37 21.60", "N 0.89 4.59 22.00", "Ta 4.30 9.79 22.06", "N 3.42 7.77 22.34", "Ta 1.77 2.58 22.38", "N 0.92 0.50 22.83", "Ta 4.29 5.79 22.84", "N 3.43 3.75 23.11", "Ta 1.81 8.94 23.28", "N 0.93 6.85 23.61", "Ta 4.32 1.79 23.62", "N 3.43 10.29 23.98", "Ta 1.87 4.96 24.03", "N 1.00 2.87 24.29", "N 3.45 6.03 24.78", "Ta 1.84 0.93 24.86", "N 0.98 9.33 25.19", "Ta 4.84 7.48 25.30", "N 3.60 2.00 25.58", "Ta 4.46 0.09 26.03", "Ta 0.29 3.60 26.04"]}, "notes_on_the_results": {"doubts": ["Few or none of the search's random starts led straight to this form, so a lower one may well exist.", "In r²SCAN, PBEsol and RPBE the cleaved cell is spin-polarised."]}, "run_times": ["search for the boundary's low forms, on the learned potential NEP89 (in LAMMPS) and the learned potential PET-MAD, 4 runs: 1,287 to 1,761 s each on 16 vCPUs (AMD EPYC).", "r²SCAN relaxation of the bulk, in our DFT code (2 atoms): 33 s on 16 vCPUs (AMD EPYC).", "r²SCAN relaxation of one form of the boundary, with single points of it and of the perfect crystal, in our DFT code, 3 runs (120 to 124 atoms): 1,163 to 2,990 s each on 16 vCPUs (AMD EPYC, AMD EPYC 9755, Intel Xeon 6975P-C).", "r²SCAN relaxation of one form of the boundary, with single points of it and of the perfect crystal, in our DFT code (252 atoms): 3,063 s on 32 vCPUs (AMD EPYC).", "r²SCAN single points of the bicrystal and the perfect crystal, in our DFT code (120 atoms): 6,645 s on 32 vCPUs (AMD EPYC 9755).", "search for the weakest cut, on the learned potential PET-MAD (120 atoms): 127 s on 16 vCPUs (AMD EPYC).", "r²SCAN relaxation and single point of the cleaved cell, in our DFT code, in which at least one calculation stopped for want of memory, 2 runs (120 atoms): 5,152 to 5,417 s each on 32 vCPUs (AMD EPYC 9755).", "r²SCAN relaxation and single point of the cleaved cell, in our DFT code, 3 runs (70 to 120 atoms): 108 to 822 s each on one H100.", "PBEsol relaxation of the bulk, in our DFT code (2 atoms): 27 s on 16 vCPUs (AMD EPYC).", "PBEsol single points of the bicrystal and the perfect crystal, in our DFT code (120 atoms): 70 s on one H100.", "PBEsol single point of the cleaved cell, in our DFT code (120 atoms): 68 s on one H100.", "RPBE relaxation of the bulk, in our DFT code (2 atoms): 26 s on 16 vCPUs (AMD EPYC).", "RPBE single points of the bicrystal and the perfect crystal, in our DFT code (120 atoms): 74 s on one H100.", "RPBE single point of the cleaved cell, in our DFT code (120 atoms): 65 s on one H100.", "r²SCAN single points of the bicrystal and the perfect crystal, in our DFT code, 2 runs (120 to 124 atoms): 199 to 203 s each on one H100.", "search for the perfect crystal's weakest flat cut, on the learned potential PET-MAD (70 atoms): 48 s on 8 vCPUs (AMD EPYC)."]}